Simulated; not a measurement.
{"formula": "ZnCm6Si2S14", "space_group": "P3", "property": "magnetic ground state among collinear orders", "method": {"name": "r²SCAN", "program": "dft", "known_error": "On compounds of Ce, Yb and the actinides in our tests, it told rightly whether a magnet has a net moment or is an antiferromagnet in 29 of 41, and gave moments to 30 of 43 that have no magnetic order."}, "notes": ["The moments are spins alone, and a site's is that within a sphere whose radius is about 0.4 of its atom's shortest bond.", "A label such as Cm1 counts that element's sites, in the structure's order.", "The values with spin–orbit coupling rest on a further run, with no atom moved and the spins started along c. All the others leave it out.", "Nearly all the compounds of Cm from which the hull is built are copies of like elements' compounds, so a missing competing phase is likelier than usual.", "The gap in r²SCAN is typically 20 to 30% too narrow, by our tests.", "With spin–orbit coupling a gap in r²SCAN is usually too narrow, so it needn't be nearer the real one than the gap without."], "caution": "Some of these results are doubtful; see the notes after them.", "structure": {"cell": {"a": 10.046, "c": 5.705}, "sites": [["Zn", "1a", 0, 0, 0.0002], ["Cm", "3d", 0.126, 0.356, 0.2449], ["Cm", "3d", 0.3574, 0.2302, 0.7409], ["Si", "1b", "1/3", "2/3", 0.6602], ["Si", "1c", "2/3", "1/3", 0.1524], ["S", "1b", "1/3", "2/3", 0.027], ["S", "1c", "2/3", "1/3", 0.52], ["S", "3d", 0.0887, 0.2458, 0.7759], ["S", "3d", 0.11, 0.5866, 0.515], ["S", "3d", 0.2472, 0.1603, 0.2553], ["S", "3d", 0.5235, 0.1098, 0.0089]], "relaxed_in": "r²SCAN", "starting_structure": "a guess, made by putting other elements into another crystal's structure, with its cell estimated from like compounds, by learned potentials and a fit to DFT's volumes"}, "values": {"magnetic_order": "ferrimagnetic", "kind_of_order_is_decided_in_this_method": false, "net_moment_μB_per_formula_unit": 0.0, "site_moments_μB": {"Cm1": 6.7, "Cm2": -6.7}, "with_spin_orbit": {"sizes_of_spin_moments_μB": {"Cm": 6.53}}, "without_it_on_the_same_k_points": {"sizes_of_spin_moments_μB": {"Cm": 6.7}}, "list_of_orders": [{"order": "the ground state's order (spins opposed in all of the Cm1–Cm2 pairs at 4.23 Å, none of the Cm2–Cm2 pairs at 4.75 Å, none of the Cm1–Cm1 pairs at 5.44 Å, all of the Cm1–Cm2 pairs at 5.49 Å and all at 5.51 Å)", "energy_meV_per_magnetic_atom": -5.8}, {"order": "spins opposed in all of the Cm1–Cm2 pairs at 4.23 Å, 2/3 of the Cm2–Cm2 pairs at 4.75 Å, none of the Cm1–Cm1 pairs at 5.44 Å, 1/3 of the Cm1–Cm2 pairs at 5.49 Å and 1/3 at 5.51 Å", "energy_meV_per_magnetic_atom": -5.7}, {"order": "spins opposed in 2/3 of the Cm1–Cm2 pairs at 4.23 Å, 2/3 of the Cm2–Cm2 pairs at 4.75 Å, 2/3 of the Cm1–Cm1 pairs at 5.44 Å, 1/3 of the Cm1–Cm2 pairs at 5.49 Å and 1/3 at 5.51 Å", "energy_meV_per_magnetic_atom": -5.6}, {"order": "parallel spins", "energy_meV_per_magnetic_atom": 0}]}, "ground_state": {"method": "r²SCAN", "program": "dft", "energy_above_hull_meV_per_atom": 0}, "notes_on_the_results": {"notes": ["By their coarse meshes of k-points, the list's energies can be several meV off.", "The magnetic order is undecided, since the lowest states are too close to rank with confidence. One of them has a net moment of 14.0 μB per formula unit, and the values are for another. Its opposed Cm moments are equal, as in an antiferromagnet, and it counts as ferrimagnetic only because no symmetry relates their sites. Spins are opposed in all of the Cm1–Cm2 pairs at 4.23 Å and in all at 4.26 Å. The pairs that S bridges at over 140° are Cm–S–Cm at 5.44 to 5.70 Å (142 to 155°), all parallel; and Cm–S–Cm at 5.51 Å (140°), all opposed.", "This is the lowest state found from 18 collinear starts. The list's distances and energies, per Cm, are from rougher runs with fewer k-points, on the structure relaxed from parallel spins. With the full k-points, and relaxed only where that promised a gain, this state lies 5.7 meV per Cm below parallel spins. Relaxing this order promised next to no gain, so its structure is the one to which the parallel start relaxed. The list leaves out further states, from −5.4 up."]}}